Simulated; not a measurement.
{"formula": "LiTl2LuBr6", "space_group": "P2_1/c", "property": "orbital make-up of the electronic states", "method": {"name": "r²SCAN+rVV10, with Löwdin's projections of the states", "program": "our DFT code", "known_error": "In our tests on 61 crystals, our DFT code and VASP agreed within 0.05 eV on a centre and 1 point on a share nine times in ten, but another choice of orbitals often changes a share by 10 to 60% of itself, and typically moves a centre by 0.1 eV, or by 0.3 for an early metal's d and 0.7 for a metal's p."}, "notes": ["Our DFT code projects the states on free atoms' orbitals, made orthogonal by Löwdin's method, and our own script averages over energy, so counts and shares are approximate.", "A shell's centre is the mean energy of the middle 80% of its filled states, over all its element's atoms, and its marks are the means around their 10% and 90% points. Its count includes its share of the bonds, so a formally empty shell has one too.", "Energies are from the valence-band top, and states are counted down to −12 eV, or −17 for Tl 6s, Tl 6p, Lu 5d and Br 4p. A shell may have gaps between its marks, so its centre is a mean and needn't be a level. Weight in a distant band can pull a mark far out, and the centre too.", "The shares of the highest filled and the lowest empty state are means over any states that are degenerate with them. Those within 0.3 eV can differ, since a flatter band nearby can outweigh that state.", "The rest of the states lies in shells that aren't named, such as most elements' outer s, or in no orbital, as between the atoms. Most metals' empty p shells aren't projected on, so their neighbours' counts and shares take in part of that weight.", "The d shell of Lu is wide enough to take in part of the neighbours' states, so its weight in the filled states can be too high.", "r²SCAN puts Lu's filled 4f levels too high, so their centre is too shallow.", "These states are calculated without spin–orbit coupling, which would split Br 4p, Lu 4f and Tl 6p.", "The remaining notes are on the crystal's structure and ground state.", "Without spin–orbit coupling, the gap in r²SCAN+rVV10 of a halide of Tl or Pb is typically about 10% too narrow.", "With spin–orbit coupling a gap in r²SCAN+rVV10 is usually too narrow, so it needn't be nearer the real one than the gap without."], "caution": "The crystal's structure or ground state is in some doubt; see the notes after the results.", "structure": {"cell": {"a": 7.355, "b": 7.628, "c": 12.892, "beta": 124.4}, "sites": [["Li", "2a", 0, 0, 0], ["Tl", "4e", 0.2284, 0.0674, 0.7484], ["Lu", "2d", 0.5, 0, 0.5], ["Br", "4e", 0.1599, 0.2006, 0.462], ["Br", "4e", 0.2658, 0.7016, 0.4639], ["Br", "4e", 0.326, 0.0064, 0.249]], "relaxed_in": "r²SCAN+rVV10", "starting_structure": "a guess, made by putting other elements into another crystal's structure, and relaxing or resizing it with learned potentials"}, "values": {"filled_shells": {"Tl 6s": {"electrons_per_atom": 2.0, "centre_eV": -3.21, "lower_mark_eV": -4.4, "upper_mark_eV": -0.4}, "Tl 6p": {"electrons_per_atom": 0.8, "centre_eV": null, "lower_mark_eV": null, "upper_mark_eV": -1.1}, "Lu 5d": {"electrons_per_atom": 1.8, "centre_eV": null, "lower_mark_eV": null, "upper_mark_eV": -1.3}, "Lu 4f": {"electrons_per_atom": 14.0, "centre_eV": -3.81, "lower_mark_eV": -3.8, "upper_mark_eV": -3.8}, "Br 4p": {"electrons_per_atom": 5.4, "centre_eV": -1.7, "lower_mark_eV": -3.3, "upper_mark_eV": -0.6}}, "shares_within_0.3_eV_of_the_valence_band_top_percent": {"Br 4p": 76, "Tl 6s": 21, "Lu 5d": 1, "Tl 6p": 1, "the rest": 1}, "shares_within_0.3_eV_of_the_conduction_band_bottom_percent": {"Tl 6p": 54, "Lu 5d": 32, "Br 4p": 5, "the rest": 9}, "shares_of_the_highest_filled_state_percent": {"Br 4p": 77, "Tl 6s": 22, "the rest": 1}, "shares_of_the_lowest_empty_state_percent": {"Tl 6p": 56, "Lu 5d": 34, "Br 4p": 2, "the rest": 8}}, "ground_state": {"method": "r²SCAN+rVV10", "program": "our DFT code", "energy_above_hull_meV_per_atom": 0, "magnetic_order": "none"}, "notes_on_the_results": {"notes": ["Part of Tl 6p lies far down, among the s bands, which pull its lower mark down to −14.0 eV, and can pull its centre too, which comes out at −4.05 eV, so neither is given as a value.", "Part of Lu 5d lies far down, among the s bands, which pull its lower mark down to −13.9 eV, and can pull its centre too, which comes out at −3.87 eV, so neither is given as a value.", "The remaining notes are on the crystal's structure and ground state.", "The crystal's relaxation moved far from the starting structure.", "The crystal's relaxation began in space group P-1 with 20 atoms in the primitive cell, and ended within 0.03 Å of the higher symmetry of space group P2_1/c."]}, "run_times": {"this_property": ["Our DFT code, r²SCAN+rVV10 single point with density of states (20 atoms, 48 k-points, 384-point k-mesh for the density of states): 2.1 min on 16 vCPUs (Intel Xeon)."]}}